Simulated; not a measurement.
{"material": "R3m BaTiO₃(11-20) on I4/mmm Sr₂TiO₄(001)", "family": "junctions of semiconductors and insulators", "design": {"substrate": "Sr2TiO4", "film": "BaTiO3 R3m", "fit": 1}, "method": "One abrupt interface between two stoichiometric slabs in vacuum, at 0 K, with the film strained to the substrate. Indices are on the axes of each space group's standard setting. Each crystal was relaxed beforehand in r²SCAN+rVV10 in VASP. The learned potential PET-MAD ranked its faces and endings, and with D3 chose the arrangement, and but for magnetic metals and some other magnets set the film's thinning and inner displacements and each slab's far face, which DFT holds as they are. r²SCAN+rVV10 in our DFT code (PAW, 480 eV, dipole correction) relaxed up to 6 Å on each side of the interface, and the same atoms of each slab alone, for up to three pairs of endings. The values are those of the pair with the highest work of separation less the cost of its two cuts, which is the potential's less what the bare slabs gain in DFT. Band edges are those of the unstrained bulk crystals in HSE06, plus any spin–orbit shift from r²SCAN in VASP, lined up by the atoms' potentials in each slab's middle, and followed to the interface along any field there.", "check_against_measurements": {"summary": "The valence offsets were compared with published measurements on 103 pairs, whatever face was measured, and the conduction offsets on 40, many of them derived from measured gaps. They were 0.91 and 0.93 eV off (root mean square). Half of the valence offsets were within 0.38 eV, but 19 missed by over 1 eV, and the worst by 3.9 eV. Sorted afterwards, those with a face that is said to be made neutral by a partly filled plane, or with a warning of a field, did no better than predicting no change, and those with a gap of over 6 eV were about 1.2 eV off. The work and the dipole are unchecked. About a fifth of the library was added after this comparison: most of its magnets, ordered alloys and semimetals, every crystal of over 24 atoms, and those with Pr, Nd or a noble gas.", "properties": {"valence offset": {"bar": "missed, with a mean error in a change of 0.92 eV, against a bar of 0.35 and 1.76 for predicting no change", "least_change_taken_as_resolved": "0.95 eV"}, "conduction offset": {"bar": "missed, with a mean error in a change of 0.70 eV, against a bar of 0.35 and 1.42 for predicting no change", "least_change_taken_as_resolved": "0.95 eV"}}}, "known_limit": "Our DFT code often warns that a k-mesh, which is shifted off Γ, lacks the crystal's symmetry. For 107 bulk crystals with that warning, the HSE06 gaps were within 0.1 eV of VASP's. Its effect on the slabs is untested.", "warnings": ["Nothing tests how far the two crystals would react in time, or whether this interface could be grown. Other faces, endings or oxygen contents can give very different values."], "caution": "Some of these results are doubtful; see the notes after them.", "substrate": {"formula": "Sr2TiO4", "space_group": "I4/mmm", "lattice_lengths_A": [3.881, 3.881, 12.579], "face": "(001)", "cells_in_the_ending": 1, "outer_planes_before_relaxing": "SrO, TiO₂ at 2.0 Å", "on_the_relaxed_bare_face": "each element's outermost atom lies at a depth of 0.0 Å for O, 0.2 Å for Sr and 1.9 Å for Ti", "hse06_gap_eV": 3.53, "r2scan_rvv10_gap_without_spin_orbit_coupling_eV": 2.43, "spin_orbit_coupling_included": true, "bare_ionisation_energy_eV": 4.86, "bare_electron_affinity_eV": 1.32}, "film": {"formula": "BaTiO3", "space_group": "R3m", "lattice_lengths_A": [5.654, 5.654, 6.944], "face": "(11-20)", "cells_in_the_ending": 1, "outer_planes_before_relaxing": "O, BaTiO at 1.4 Å, O₂ at 2.8 Å (the cut goes through a plane of O₂, and leaves it partly filled, with O)", "on_the_relaxed_bare_face": "each element's outermost atom lies at a depth of 0.0 Å for O, 1.1 Å for Ba and 1.2 Å for Ti", "note": "The lattice lengths are the unstrained crystal's, and the bare levels the strained film's.", "hse06_gap_eV": 3.67, "r2scan_rvv10_gap_without_spin_orbit_coupling_eV": 2.6, "spin_orbit_coupling_included": true, "bare_ionisation_energy_eV": 7.07, "bare_electron_affinity_eV": 3.4}, "fit": "2 cells of BaTiO₃(11-20) on 3 of Sr₂TiO₄(001), with [1-10-1] along [010], in 45.2 Å² and 133 atoms; the film is strained by +2.8% and −3.0% in the plane and +0.7% along its normal", "values": {"valence_offset_eV": -1.19, "conduction_offset_eV": -1.06, "work_of_separation_J_per_m2": 0.73, "shortest_distance_across_A": 2.41, "interface_dipole_eV": 1.02, "alignment": "staggered (type II), with the lower conduction edge in BaTiO₃ and the higher valence edge in Sr₂TiO₄"}, "standard_errors": {}, "definitions": {"valence_offset_eV": "The film's valence edge less the substrate's.", "conduction_offset_eV": "The film's conduction edge less the substrate's.", "work_of_separation_J_per_m2": "The energy to part the interface into two relaxed slabs, with the film still strained.", "shortest_distance_across_A": "The shortest distance between an atom of the substrate and one of the film.", "interface_dipole_eV": "How far joining raises the film's levels against the substrate's, from where a common vacuum level puts them."}, "search": ["the learned potential PET-MAD, with D3's dispersion, relaxed 32 placings, and has a work of separation of 0.86 J/m² for this one", "Sr₂TiO₄ ends, before relaxing and in one cell of its face, in SrO, TiO₂ at 2.0 Å", "BaTiO₃ ends, before relaxing and in one cell of its face, in O, BaTiO at 1.4 Å, O₂ at 2.8 Å (the cut goes through a plane of O₂, and leaves it partly filled, with O)"], "other_endings": [], "bonding": "shortest distance across 2.41 Å (O–Sr, the film's atom first); contacts within 1.17 times their covalent radii and 0.7 Å of both atoms' shortest: O–Sr 4.4 per nm² at 2.41–2.55 Å, Ba–O 2.2 per nm² at 2.83 Å, Ti–Sr 2.2 per nm² at 3.97 Å", "structure": {"cell_A": [[3.881, 0.0, 0.0], [0.0, 11.644, 0.0], [0.0, 0.0, 51.2]], "symbols": "O Sr Ti O O Sr O O Sr Ti O O Sr O O Sr Ti O O Sr O O Sr Ti O O Sr O O Sr Ti O O Sr O O Sr Ti O O Sr O O Sr Ti O O Sr O O Sr Ti O O Sr O O Sr Ti O O Sr O O Ba Ti O O O Ba Ti O O O Ba Ti O O O Ba Ti O O O Ba Ti O O O Ba Ti O O O Ba Ti O O O Ba Ti O O O Ba Ti O O O Ba Ti O O O Ba Ti O O O Ba Ti O O O Ba Ti O O O Ba Ti O O", "substrate_atoms": 63, "positions_from_the_learned_potential_A": [[3.87, 11.64, 6.5], [1.95, 1.95, 6.67], [0.0, 0.0, 8.44], [1.94, 0.0, 8.45], [3.88, 1.94, 8.45], [1.94, 1.94, 10.3], [3.88, 0.0, 10.45], [1.94, 1.94, 12.77], [0.0, 0.0, 12.93], [1.94, 1.94, 14.76], [0.0, 1.94, 14.76], [1.94, 0.0, 14.76], [0.0, 0.0, 16.59], [1.94, 1.94, 16.75], [0.01, 0.08, 19.1], [1.94, 1.95, 19.27], [0.0, 11.62, 21.12], [1.95, 11.64, 21.11], [0.01, 1.94, 21.24], [1.94, 1.92, 22.92], [0.01, 4.09, 23.09], [3.87, 3.88, 6.5], [1.95, 5.83, 6.67], [0.0, 3.89, 8.44], [1.94, 3.88, 8.45], [3.88, 5.82, 8.45], [1.94, 5.82, 10.3], [3.88, 3.88, 10.45], [1.94, 5.82, 12.77], [0.0, 3.88, 12.93], [1.94, 5.82, 14.76], [0.0, 5.82, 14.76], [1.94, 3.88, 14.76], [0.0, 3.88, 16.59], [1.94, 5.82, 16.75], [0.01, 3.81, 19.1], [1.94, 5.78, 19.21], [0.0, 3.9, 21.16], [1.95, 3.88, 21.11], [0.0, 5.82, 20.97], [1.95, 5.95, 22.84], [0.0, 7.81, 22.85], [3.87, 7.76, 6.5], [1.95, 9.71, 6.67], [0.0, 7.77, 8.44], [1.94, 7.76, 8.45], [3.88, 9.7, 8.45], [1.94, 9.71, 10.3], [3.88, 7.76, 10.45], [1.94, 9.7, 12.77], [0.0, 7.76, 12.93], [1.94, 9.7, 14.76], [0.0, 9.7, 14.76], [1.94, 7.76, 14.76], [0.0, 7.76, 16.59], [1.94, 9.7, 16.75], [0.0, 7.76, 18.97], [1.94, 9.73, 19.2], [0.01, 7.75, 20.96], [1.94, 7.77, 20.94], [0.0, 9.71, 20.94], [1.95, 9.59, 22.78], [0.01, 11.41, 23.08], [1.95, 1.03, 44.7], [0.01, 11.27, 43.59], [1.95, 2.29, 43.51], [0.01, 2.76, 43.6], [1.95, 1.19, 42.06], [1.95, 4.17, 42.1], [0.01, 2.56, 40.65], [1.95, 5.36, 40.69], [0.01, 11.4, 40.69], [1.95, 4.14, 39.28], [1.95, 1.23, 39.2], [0.01, 11.28, 37.81], [1.94, 2.44, 37.81], [0.02, 2.67, 37.81], [1.95, 1.23, 36.43], [1.95, 4.14, 36.36], [0.01, 2.54, 34.97], [1.94, 5.35, 34.97], [0.02, 11.41, 34.97], [1.95, 4.14, 33.58], [1.95, 1.23, 33.51], [0.01, 11.28, 32.12], [1.94, 2.44, 32.12], [0.02, 2.67, 32.12], [1.95, 1.22, 30.75], [1.95, 4.14, 30.59], [0.01, 2.56, 29.34], [1.95, 5.39, 29.24], [0.02, 11.4, 29.22], [1.95, 4.21, 27.77], [1.95, 1.22, 27.91], [0.01, 11.39, 26.12], [1.95, 2.43, 26.61], [0.01, 2.79, 26.5], [1.95, 1.31, 25.24], [1.95, 6.85, 44.7], [0.01, 5.44, 43.59], [1.95, 8.11, 43.51], [0.01, 8.58, 43.6], [1.95, 7.02, 42.06], [1.95, 9.99, 42.1], [0.01, 8.38, 40.65], [1.95, 11.18, 40.69], [0.01, 5.58, 40.69], [1.95, 9.96, 39.28], [1.95, 7.05, 39.2], [0.01, 5.46, 37.81], [1.94, 8.26, 37.81], [0.02, 8.5, 37.81], [1.95, 7.05, 36.43], [1.95, 9.96, 36.36], [0.01, 8.37, 34.97], [1.94, 11.18, 34.97], [0.02, 5.59, 34.97], [1.95, 9.96, 33.58], [1.95, 7.05, 33.51], [0.01, 5.46, 32.12], [1.94, 8.26, 32.12], [0.02, 8.5, 32.12], [1.95, 7.03, 30.72], [1.95, 9.93, 30.57], [0.01, 8.42, 29.27], [1.94, 11.17, 29.18], [0.01, 5.61, 29.21], [1.95, 10.02, 27.72], [1.95, 7.06, 27.84], [0.01, 5.45, 26.26], [1.95, 8.18, 26.44], [0.01, 8.63, 26.28], [1.95, 6.93, 25.19]], "relaxed_positions_A": [[3.87, 11.64, 6.5], [1.95, 1.95, 6.67], [0.0, 0.0, 8.44], [1.94, 0.0, 8.45], [3.88, 1.94, 8.45], [1.94, 1.94, 10.3], [3.88, 0.0, 10.45], [1.94, 1.94, 12.77], [0.0, 0.0, 12.93], [1.94, 1.94, 14.76], [0.0, 1.94, 14.76], [1.94, 0.0, 14.76], [0.0, 0.0, 16.59], [1.94, 1.94, 16.75], [0.0, 0.09, 19.11], [1.94, 1.97, 19.25], [0.0, 11.63, 21.08], [1.94, 11.65, 21.12], [0.0, 1.94, 21.25], [1.94, 1.93, 22.91], [0.0, 4.1, 23.12], [3.87, 3.88, 6.5], [1.95, 5.83, 6.67], [0.0, 3.89, 8.44], [1.94, 3.88, 8.45], [3.88, 5.82, 8.45], [1.94, 5.82, 10.3], [3.88, 3.88, 10.45], [1.94, 5.82, 12.77], [0.0, 3.88, 12.93], [1.94, 5.82, 14.76], [0.0, 5.82, 14.76], [1.94, 3.88, 14.76], [0.0, 3.88, 16.59], [1.94, 5.82, 16.75], [0.0, 3.81, 19.11], [1.94, 5.79, 19.2], [0.0, 3.91, 21.15], [1.94, 3.88, 21.12], [0.0, 5.83, 20.97], [1.94, 5.96, 22.82], [0.0, 7.82, 22.85], [3.87, 7.76, 6.5], [1.95, 9.71, 6.67], [0.0, 7.77, 8.44], [1.94, 7.76, 8.45], [3.88, 9.7, 8.45], [1.94, 9.71, 10.3], [3.88, 7.76, 10.45], [1.94, 9.7, 12.77], [0.0, 7.76, 12.93], [1.94, 9.7, 14.76], [0.0, 9.7, 14.76], [1.94, 7.76, 14.76], [0.0, 7.76, 16.59], [1.94, 9.7, 16.75], [0.0, 7.77, 18.97], [1.94, 9.71, 19.18], [0.0, 7.76, 20.96], [1.94, 7.78, 20.93], [0.0, 9.72, 20.94], [1.94, 9.61, 22.76], [0.0, 11.4, 23.14], [1.95, 1.03, 44.68], [0.01, 11.27, 43.57], [1.95, 2.29, 43.49], [0.01, 2.76, 43.58], [1.95, 1.2, 42.04], [1.95, 4.17, 42.08], [0.01, 2.56, 40.63], [1.94, 5.36, 40.67], [0.01, 11.41, 40.67], [1.95, 4.14, 39.25], [1.95, 1.23, 39.18], [0.01, 11.28, 37.79], [1.94, 2.44, 37.79], [0.02, 2.68, 37.79], [1.95, 1.23, 36.41], [1.95, 4.14, 36.34], [0.01, 2.55, 34.95], [1.94, 5.36, 34.95], [0.02, 11.41, 34.95], [1.95, 4.14, 33.56], [1.95, 1.23, 33.49], [0.01, 11.28, 32.1], [1.94, 2.44, 32.1], [0.02, 2.68, 32.1], [1.95, 1.22, 30.74], [1.95, 4.12, 30.58], [0.01, 2.53, 29.33], [1.95, 5.37, 29.21], [0.01, 11.37, 29.22], [1.95, 4.19, 27.76], [1.95, 1.19, 27.92], [0.01, 11.36, 25.97], [1.95, 2.4, 26.61], [0.01, 2.74, 26.52], [1.95, 1.29, 25.24], [1.95, 6.85, 44.68], [0.01, 5.45, 43.57], [1.95, 8.11, 43.49], [0.01, 8.58, 43.58], [1.95, 7.02, 42.04], [1.95, 10.0, 42.08], [0.01, 8.38, 40.63], [1.94, 11.18, 40.67], [0.01, 5.58, 40.67], [1.95, 9.96, 39.25], [1.95, 7.05, 39.18], [0.01, 5.46, 37.79], [1.94, 8.27, 37.79], [0.02, 8.5, 37.79], [1.95, 7.05, 36.41], [1.95, 9.97, 36.34], [0.01, 8.37, 34.95], [1.94, 11.18, 34.95], [0.02, 5.59, 34.95], [1.95, 9.96, 33.56], [1.95, 7.05, 33.49], [0.01, 5.46, 32.1], [1.94, 8.27, 32.1], [0.02, 8.5, 32.1], [1.95, 7.03, 30.72], [1.95, 9.91, 30.56], [0.01, 8.4, 29.25], [1.94, 11.14, 29.14], [0.01, 5.58, 29.21], [1.95, 10.0, 27.7], [1.95, 7.03, 27.85], [0.01, 5.39, 26.19], [1.95, 8.13, 26.44], [0.01, 8.58, 26.3], [1.95, 6.87, 25.2]], "largest_force_eV_per_A": 0.067}, "notes_on_the_results": {"warnings": ["In the slab of BaTiO₃, the elements' potentials have shifted from the bulk's by amounts that differ by 0.37 eV, and their mean places its edges.", "BaTiO₃'s bare levels, and so the dipole, are those of its partly filled plane, and may be far from a real surface's. So may the line-up, where the crystals hardly bond."]}, "run_times": ["structure search with the learned potential PET-MAD and D3 (133 atoms): 214 s on 16 vCPUs (AMD EPYC).", "r²SCAN+rVV10 potentials and edges of a bulk crystal in our DFT code, 2 runs (5 to 7 atoms): 4 to 8 s each on 16 vCPUs (AMD EPYC, Intel Xeon).", "HSE06 band edges of a bulk crystal in our DFT code, 2 runs (5 to 7 atoms): 5 to 6 s each on 16 vCPUs (AMD EPYC).", "r²SCAN+rVV10 relaxation of a slab in our DFT code, 3 runs (63 to 133 atoms): 64 to 622 s each on 16 vCPUs (Intel Xeon).", "r²SCAN+rVV10 single point of a slab in our DFT code, 3 runs (63 to 133 atoms): 59 to 126 s each on 16 vCPUs (Intel Xeon)."]}